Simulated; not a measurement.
{"formula": "AgTeF5", "space_group": "Pnma", "property": "phonon spectrum", "method": {"name": "harmonic phonons by finite displacements in r²SCAN+rVV10", "program": "Our DFT code for the forces and phonopy 4.13 for the interpolation, with our own scripts for the force constants and sums", "known_error": "In our tests of r²SCAN, 11 of 136 crystals with a measured structure had an imaginary mode, and in 7 crystals whose lowest mode was at 20i to 73i cm⁻¹, VASP's lay within 9 cm⁻¹ of it."}, "notes": ["The LO–TO splitting is from Born charges and ε∞ found by perturbation theory in our DFT code with r²SCAN.", "The optical frequencies at Γ are without the shift of the longitudinal modes.", "The zone's boundary is listed only where a wave doubles the cell.", "The dispersion's lines are in the reciprocal axes of the conventional cell, and run from Γ up to the wave that doubles the primitive cell. A point with * is interpolated, which is least sure for the lowest branches, and can make a real mode imaginary. At ζ = 0 the longitudinal modes have their shift for that direction. On a superlattice under 10 Å across, a low mode with * can be off by half or more, as one was in our test of HfVGe. Here the interpolation may well make the lowest modes too soft.", "A negative frequency is an imaginary one.", "Wavevectors q are in the reciprocal axes of the conventional cell.", "The values leave out spin–orbit coupling.", "The remaining notes are on the crystal's structure and ground state.", "r²SCAN+rVV10 puts Cu's and Ag's filled d levels too high, so such a compound's gap is typically 1 to 2 eV too narrow, and can close.", "With spin–orbit coupling a gap in r²SCAN+rVV10 is usually too narrow, so it needn't be nearer the real one than the gap without."], "caution": "Some of these results are doubtful; see the notes after them.", "structure": {"cell": {"a": 16.26, "b": 5.665, "c": 4.32}, "sites": [["Ag", "4c", 0.0608, 0.25, 0.2275], ["Te", "4c", 0.3445, 0.25, 0.3553], ["F", "4c", 0.4329, 0.25, 0.6485], ["F", "8d", 0.0794, 0.4974, 0.6989], ["F", "8d", 0.1933, 0.5111, 0.1561]], "relaxed_in": "r²SCAN+rVV10", "starting_structure": "a guess, made by putting other elements into another crystal's structure, and relaxing or resizing it with learned potentials"}, "values": {"has_imaginary_modes": true, "most_imaginary_frequency_cm-1": -19, "most_imaginary_at": "q = (0, 0, 1/4)", "highest_frequency_cm-1": 607, "optical_frequencies_at_gamma_cm-1": [6, 18, 23, 26, 32, 32, 33, 35, 41, 43, 46, 69, 74, 74, 76, 81, 85, 89, 90, 93, 94, 96, 96, 97, 100, 106, 107, 111, 111, 114, 127, 131, 135, 170, 172, 176, 176, 178, 178, 179, 180, 233, 236, 236, 239, 240, 245, 251, 254, 280, 284, 285, 292, 337, 341, 344, 350, 352, 367, 367, 371, 422, 427, 429, 435, 441, 459, 460, 464, 466, 480, 483, 484, 486, 487, 506, 519, 590, 598, 601, 606], "highest_longitudinal_frequency_at_gamma_cm-1": 607, "frequencies_at_zone_boundary_cm-1": {"q = (1/2, 0, 0)": [8, 8, 12, 12, 24, 24, 28, 28, 30, 30, 39, 39, 40, 40, 71, 71, 78, 78, 84, 84, 91, 91, 92, 92, 96, 96, 99, 99, 103, 103, 117, 117, 122, 122, 135, 135, 170, 170, 178, 178, 178, 178, 180, 180, 234, 234, 238, 238, 242, 242, 253, 253, 284, 284, 294, 294, 338, 338, 351, 351, 367, 367, 371, 371, 423, 423, 433, 433, 459, 459, 465, 465, 481, 481, 483, 483, 486, 486, 520, 520, 599, 599, 605, 605], "q = (1/2, 0, 1/2)": [24, 24, 35, 35, 43, 43, 54, 54, 64, 64, 68, 68, 72, 72, 73, 73, 76, 76, 77, 77, 86, 86, 89, 89, 106, 106, 109, 109, 110, 110, 117, 117, 118, 118, 118, 118, 163, 163, 165, 165, 167, 167, 167, 167, 215, 215, 216, 216, 247, 247, 253, 253, 299, 299, 321, 321, 342, 342, 352, 352, 356, 356, 359, 359, 424, 424, 434, 434, 452, 452, 464, 464, 465, 465, 481, 481, 504, 504, 509, 509, 600, 600, 601, 601], "q = (0, 0, 1/2)": [26, 26, 33, 33, 42, 42, 57, 57, 64, 64, 65, 65, 71, 71, 73, 73, 76, 76, 78, 78, 86, 86, 89, 89, 106, 106, 108, 108, 111, 111, 115, 115, 117, 117, 120, 120, 163, 163, 165, 165, 167, 167, 167, 167, 215, 215, 216, 216, 246, 246, 253, 253, 299, 299, 321, 321, 342, 342, 352, 352, 356, 356, 359, 359, 424, 424, 434, 434, 452, 452, 464, 464, 465, 465, 481, 481, 503, 503, 510, 510, 599, 599, 601, 601], "q = (0, 1/2, 0)": [38, 38, 41, 41, 50, 50, 51, 51, 58, 58, 60, 60, 71, 71, 72, 72, 78, 78, 79, 79, 90, 90, 94, 94, 102, 102, 103, 103, 111, 111, 115, 115, 124, 124, 132, 132, 152, 152, 153, 153, 195, 195, 196, 196, 226, 226, 226, 226, 246, 246, 247, 247, 275, 275, 276, 276, 344, 344, 349, 349, 367, 367, 370, 370, 424, 424, 426, 426, 464, 464, 468, 468, 483, 483, 495, 495, 511, 511, 531, 531, 592, 592, 598, 598], "q = (1/2, 1/2, 0)": [40, 40, 40, 40, 50, 50, 50, 50, 59, 59, 59, 59, 72, 72, 72, 72, 79, 79, 79, 79, 94, 94, 94, 94, 101, 101, 101, 101, 112, 112, 112, 112, 129, 129, 129, 129, 152, 152, 152, 152, 195, 195, 195, 195, 226, 226, 226, 226, 246, 246, 246, 246, 276, 276, 276, 276, 346, 346, 346, 346, 369, 369, 369, 369, 425, 425, 425, 425, 466, 466, 466, 466, 488, 488, 488, 488, 522, 522, 522, 522, 595, 595, 595, 595], "q = (0, 1/2, 1/2)": [44, 44, 44, 44, 56, 56, 57, 57, 62, 62, 65, 65, 68, 68, 80, 80, 88, 88, 92, 92, 97, 97, 101, 101, 104, 104, 109, 109, 116, 116, 120, 120, 125, 125, 126, 126, 139, 139, 145, 145, 186, 186, 187, 187, 214, 214, 216, 216, 230, 230, 232, 232, 299, 299, 300, 300, 349, 349, 350, 350, 368, 368, 368, 368, 432, 432, 433, 433, 455, 455, 458, 458, 478, 478, 480, 480, 501, 501, 502, 502, 596, 596, 597, 597], "q = (1/2, 1/2, 1/2)": [44, 44, 44, 44, 57, 57, 57, 57, 62, 62, 62, 62, 73, 73, 73, 73, 90, 90, 90, 90, 100, 100, 100, 100, 106, 106, 106, 106, 118, 118, 118, 118, 126, 126, 126, 126, 142, 142, 142, 142, 186, 186, 186, 186, 215, 215, 215, 215, 231, 231, 231, 231, 300, 300, 300, 300, 350, 350, 350, 350, 368, 368, 368, 368, 432, 432, 432, 432, 457, 457, 457, 457, 480, 480, 480, 480, 501, 501, 501, 501, 597, 597, 597, 597]}, "dispersion_cm-1": {"(ζ, 0, 0)": {"ζ = 0": [0, 0, 0, 6, 18, 23, 26, 32, 32, 33, 36, 41, 43, 46, 69, 74, 74, 76, 81, 85, 89, 90, 93, 94, 96, 96, 97, 100, 107, 111, 111, 114, 117, 127, 135, 136, 170, 172, 176, 178, 178, 179, 179, 180, 233, 236, 236, 239, 240, 245, 251, 255, 284, 285, 292, 295, 337, 341, 350, 352, 367, 367, 371, 371, 422, 427, 429, 435, 459, 460, 464, 466, 480, 481, 483, 484, 486, 487, 519, 521, 598, 601, 603, 606], "ζ = 1/4*": [5, 6, 8, 15, 16, 23, 25, 29, 31, 36, 38, 41, 41, 42, 69, 72, 76, 78, 80, 89, 89, 91, 91, 93, 93, 98, 98, 100, 105, 107, 115, 117, 117, 125, 135, 135, 170, 172, 177, 178, 178, 178, 179, 180, 234, 235, 237, 239, 241, 244, 252, 254, 284, 285, 293, 294, 337, 340, 350, 352, 367, 367, 371, 371, 422, 425, 431, 435, 459, 460, 464, 465, 480, 481, 483, 484, 486, 487, 520, 521, 598, 600, 604, 606], "ζ = 1/2": [8, 8, 12, 12, 24, 24, 28, 28, 30, 30, 39, 39, 40, 40, 71, 71, 78, 78, 84, 84, 91, 91, 92, 92, 96, 96, 99, 99, 103, 103, 117, 117, 122, 122, 135, 135, 170, 170, 178, 178, 178, 178, 180, 180, 234, 234, 238, 238, 242, 242, 253, 253, 284, 284, 294, 294, 338, 338, 351, 351, 367, 367, 371, 371, 423, 423, 433, 433, 459, 459, 465, 465, 481, 481, 483, 483, 486, 486, 520, 520, 599, 599, 605, 605]}, "(0, ζ, 0)": {"ζ = 0": [0, 0, 0, 6, 18, 23, 26, 32, 32, 34, 35, 41, 43, 46, 69, 74, 74, 76, 81, 85, 90, 93, 94, 96, 96, 97, 100, 106, 107, 107, 111, 111, 114, 131, 132, 135, 172, 172, 176, 176, 178, 178, 179, 180, 233, 236, 237, 239, 240, 245, 251, 254, 280, 284, 285, 292, 341, 344, 350, 352, 358, 367, 367, 371, 427, 429, 435, 441, 448, 460, 464, 466, 480, 483, 484, 486, 487, 506, 519, 548, 590, 598, 601, 606], "ζ = 1/4*": [21, 24, 28, 36, 39, 42, 44, 46, 46, 54, 55, 57, 59, 60, 70, 71, 71, 73, 74, 78, 88, 90, 93, 94, 96, 99, 99, 103, 106, 108, 116, 120, 120, 124, 131, 133, 164, 166, 167, 169, 182, 183, 186, 189, 232, 234, 238, 240, 242, 243, 243, 245, 278, 279, 280, 282, 344, 345, 346, 356, 361, 366, 368, 369, 424, 425, 437, 437, 454, 456, 461, 469, 485, 485, 487, 498, 504, 513, 513, 544, 590, 596, 597, 603], "ζ = 1/2": [38, 38, 41, 41, 50, 50, 51, 51, 58, 58, 60, 60, 71, 71, 72, 72, 78, 78, 79, 79, 90, 90, 94, 94, 102, 102, 103, 103, 111, 111, 115, 115, 124, 124, 132, 132, 152, 152, 153, 153, 195, 195, 196, 196, 226, 226, 226, 226, 246, 246, 247, 247, 275, 275, 276, 276, 344, 344, 349, 349, 367, 367, 370, 370, 424, 424, 426, 426, 464, 464, 468, 468, 483, 483, 495, 495, 511, 511, 531, 531, 592, 592, 598, 598]}, "(0, 0, ζ)": {"ζ = 0": [0, 0, 0, 6, 18, 23, 26, 32, 32, 33, 35, 41, 43, 48, 69, 74, 76, 78, 81, 85, 89, 90, 93, 94, 96, 96, 97, 100, 106, 107, 111, 114, 114, 127, 131, 137, 170, 172, 176, 176, 178, 179, 180, 182, 233, 236, 236, 239, 240, 245, 251, 254, 280, 284, 292, 323, 337, 341, 344, 350, 352, 367, 367, 373, 422, 427, 429, 435, 441, 459, 460, 464, 466, 483, 483, 484, 486, 506, 519, 542, 590, 601, 606, 607], "ζ = 5/24*": [-12, 16, 19, 21, 26, 31, 37, 43, 44, 46, 51, 51, 59, 59, 67, 71, 73, 79, 81, 85, 87, 88, 90, 92, 96, 98, 101, 105, 107, 108, 110, 112, 114, 124, 125, 128, 167, 168, 172, 173, 174, 174, 180, 180, 227, 228, 229, 231, 242, 247, 250, 256, 287, 293, 308, 323, 338, 342, 350, 351, 354, 363, 364, 366, 421, 426, 430, 435, 443, 459, 460, 460, 473, 477, 478, 479, 502, 503, 512, 534, 593, 601, 602, 605], "ζ = 1/4": [-19, 5, 27, 28, 33, 34, 42, 46, 50, 52, 55, 55, 60, 60, 70, 74, 74, 78, 78, 83, 85, 88, 89, 91, 97, 98, 102, 106, 107, 112, 112, 112, 114, 122, 123, 124, 166, 167, 172, 172, 173, 174, 178, 180, 225, 226, 226, 227, 243, 248, 249, 256, 290, 296, 311, 323, 339, 342, 350, 351, 354, 361, 362, 364, 421, 426, 430, 436, 444, 458, 460, 460, 474, 476, 476, 478, 504, 506, 509, 531, 594, 600, 602, 604], "ζ = 1/2": [26, 26, 33, 33, 42, 42, 57, 57, 64, 64, 65, 65, 71, 71, 73, 73, 76, 76, 78, 78, 86, 86, 89, 89, 106, 106, 108, 108, 111, 111, 115, 115, 117, 117, 120, 120, 163, 163, 165, 165, 167, 167, 167, 167, 215, 215, 216, 216, 246, 246, 253, 253, 299, 299, 321, 321, 342, 342, 352, 352, 356, 356, 359, 359, 424, 424, 434, 434, 452, 452, 464, 464, 465, 465, 481, 481, 503, 503, 510, 510, 599, 599, 601, 601]}}, "density_of_states": {"bin_width_cm-1": 40, "percent_of_modes": [5, 16, 18, 6, 7, 6, 4, 4, 6, 4, 5, 7, 7, 1, 4, 1], "percent_imaginary": "<0.1"}, "mean_frequency_cm-1": null, "zero_point_energy_meV_per_atom": null, "vibrational_entropy_J_per_K_mol_atoms": null, "isochoric_heat_capacity_J_per_K_mol_atoms": null}, "ground_state": {"method": "r²SCAN+rVV10", "program": "our DFT code", "energy_above_hull_meV_per_atom": 0, "magnetic_order": "none"}, "notes_on_the_results": {"notes": ["The force constants are from frozen waves at 8 distinct wavevectors, on a superlattice that is at least 8 Å across. One more wave was calculated, where the interpolation was imaginary.", "There are imaginary modes at 1 of the 9 wavevectors that were calculated. The lowest calculated mode is 19i cm⁻¹ at q = (0, 0, 1/4). It has 88% of its kinetic energy on F. F moves furthest. So the crystal would probably distort at 0 K, unless zero-point motion prevents it. Heat can make such a structure stable, which harmonic phonons can't show.", "The sums over the modes don't count as values, since they need every mode to be real. With every imaginary mode taken as a real one of the same size, the sums over the zone give a mean frequency of 239 cm⁻¹, a zero-point energy of 44.4 meV per atom, and at 298 K an entropy of 31.4 and a heat capacity of 21.6 J/(K·mol of atoms). The lowest gap in the spectrum runs from 196 to 214 cm⁻¹.", "The remaining notes are on the crystal's structure and ground state.", "The ground state's band edges weren't searched for again with spin–orbit coupling, so its gap with that may be too wide."]}, "run_times": {"this_property": ["Our DFT code, r²SCAN+rVV10 single point, 2 runs (28 atoms): 16 s (24 k-points) and 29 s (48 k-points) on 4 vCPUs.", "Our DFT code, r²SCAN+rVV10 single point, 119 runs: from 9 s (28 atoms, 48 k-points) to 2.0 min (56 atoms, 24 k-points) on 16 vCPUs, summing to 59 min.", "Our DFT code, r²SCAN DFPT permittivity and Born charges with their ground state (28 atoms, 24 k-points, further k-points of its own for the field's response): 48 s on 16 vCPUs (Intel Xeon).", "phonopy, phonon spectrum and thermal properties from given force constants (28 atoms): 6 s on 4 vCPUs (AMD EPYC).", "phonopy, phonon density of states from given force constants (28 atoms): 3 s on 4 vCPUs (AMD EPYC).", "phonopy, phonon dispersion from given force constants (28 atoms): 2 s on 4 vCPUs (AMD EPYC).", "Together these used 16 vCPU-hours."]}}